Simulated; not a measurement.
{"material": "Cmc2₁ SrBi₂Ta₂O₉(100) on P-31m PbSb₂O₆(10-12)", "family": "junctions of semiconductors and insulators", "design": {"substrate": "PbSb2O6", "film": "SrBi2Ta2O9", "fit": 1}, "method": "One abrupt interface between two stoichiometric slabs in vacuum, at 0 K, with the film strained to the substrate. Indices are on the axes of each space group's standard setting. Each crystal was relaxed beforehand in r²SCAN+rVV10 in VASP. The learned potential PET-MAD ranked its faces and endings, and with D3 chose the arrangement, and but for magnetic metals and some other magnets set the film's thinning and inner displacements and each slab's far face, which DFT holds as they are. r²SCAN+rVV10 in our DFT code (PAW, 480 eV, dipole correction) relaxed up to 6 Å on each side of the interface, and the same atoms of each slab alone, for up to three pairs of endings. The values are those of the pair with the highest work of separation less the cost of its two cuts, which is the potential's less what the bare slabs gain in DFT. That pair's bare film is then compared, by its shape, with a table, made once beforehand, of the substrates that this library's calculations relaxed for the same cut of its face. Here the most like of them lies clearly above the lowest in a cell that tiles this one, of those with no more paired anions. So the film is also started from that lowest slab, strained to fit, and relaxed and run in the same way as the search's. It ends 0.36 J/m² lower, so the work of separation, the film's bare levels and the dipole are that film's. The field that carries the film's band edges to the interface in the joined cell is still fitted with the search's own film. Band edges are those of the unstrained bulk crystals in HSE06, plus any spin–orbit shift, lined up by the atoms' potentials in each slab's middle, and followed to the interface along any field there. The spin–orbit shifts of PbSb₂O₆ and SrBi₂Ta₂O₉ are HSE06's own, on that build. They're how far the whole zone's edges move, against the mean potential, when the coupling is turned on.", "check_against_measurements": {"summary": "The valence offsets were compared with published measurements on 103 pairs, whatever face was measured, and the conduction offsets on 40, many of them derived from measured gaps. They were 0.91 and 0.93 eV off (root mean square). Half of the valence offsets were within 0.38 eV, but 19 missed by over 1 eV, and the worst by 3.9 eV. Sorted afterwards, those with a face that is said to be made neutral by a partly filled plane, or with a warning of a field, did no better than predicting no change, and those with a gap of over 6 eV were about 1.2 eV off. The work and the dipole are unchecked. About a fifth of the library was added after this comparison: most of its magnets, ordered alloys and semimetals, every crystal of over 24 atoms, and those with Pr, Nd or a noble gas.", "properties": {"valence offset": {"bar": "missed, with a mean error in a change of 0.92 eV, against a bar of 0.35 and 1.76 for predicting no change", "least_change_taken_as_resolved": "0.95 eV"}, "conduction offset": {"bar": "missed, with a mean error in a change of 0.70 eV, against a bar of 0.35 and 1.42 for predicting no change", "least_change_taken_as_resolved": "0.95 eV"}}}, "known_limit": "Our DFT code often warns that a k-mesh, which is shifted off Γ, lacks the crystal's symmetry. For 107 bulk crystals with that warning, the HSE06 gaps were within 0.1 eV of VASP's. Its effect on the slabs is untested.", "warnings": ["Only those faces of SrBi₂Ta₂O₉ that have small cells were tried, so it may have one of lower energy.", "Nothing tests how far the two crystals would react in time, or whether this interface could be grown. Other faces, endings or oxygen contents can give very different values."], "caution": "Some of these results are doubtful; see the notes after them.", "substrate": {"formula": "PbSb2O6", "space_group": "P-31m", "lattice_lengths_A": [5.313, 5.313, 5.35], "face": "(10-12)", "cells_in_the_ending": 1, "outer_planes_before_relaxing": "SbO, O at 0.5 Å, PbO₂ at 1.0 Å, SbO at 1.6 Å", "on_the_relaxed_bare_face": "each element's outermost atom lies at a depth of 0.0 Å for O, 0.7 Å for Sb and 1.1 Å for Pb", "hse06_gap_eV": 3.15, "r2scan_rvv10_gap_without_spin_orbit_coupling_eV": 2.53, "spin_orbit_coupling_included": true, "bare_ionisation_energy_eV": 7.35, "bare_electron_affinity_eV": 4.2}, "film": {"formula": "SrBi2Ta2O9", "space_group": "Cmc2_1", "lattice_lengths_A": [24.755, 5.533, 5.518], "face": "(100)", "cells_in_the_ending": 1, "outer_planes_before_relaxing": "O₂, Bi₂ at 1.3 Å, O₂ at 2.3 Å (the cut goes through a plane of O₄, and leaves it partly filled, with O₂)", "on_the_relaxed_bare_face": "each element's outermost atom lies at a depth of 0.0 Å for Bi, 0.6 Å for O, 4.9 Å for Ta and 7.3 Å for Sr", "note": "The lattice lengths are the unstrained crystal's, and the bare levels the strained film's.", "hse06_gap_eV": 3.74, "r2scan_rvv10_gap_without_spin_orbit_coupling_eV": 2.9, "spin_orbit_coupling_included": true, "bare_ionisation_energy_eV": 5.8, "bare_electron_affinity_eV": 2.06}, "fit": "2 cells of SrBi₂Ta₂O₉(100) on 1 of PbSb₂O₆(10-12), with [001] along [1-210], in 56.6 Å² and 184 atoms; the film is strained by −3.7% and −3.8% in the plane and +3.2% along its normal", "values": {"valence_offset_eV": -1.11, "conduction_offset_eV": -0.51, "work_of_separation_J_per_m2": 1.06, "shortest_distance_across_A": 2.03, "interface_dipole_eV": -2.66, "alignment": "staggered (type II), with the lower conduction edge in SrBi₂Ta₂O₉ and the higher valence edge in PbSb₂O₆"}, "standard_errors": {}, "definitions": {"valence_offset_eV": "The film's valence edge less the substrate's.", "conduction_offset_eV": "The film's conduction edge less the substrate's.", "work_of_separation_J_per_m2": "The energy to part the interface into two relaxed slabs, with the film still strained.", "shortest_distance_across_A": "The shortest distance between an atom of the substrate and one of the film.", "interface_dipole_eV": "How far joining raises the film's levels against the substrate's, from where a common vacuum level puts them."}, "search": ["the learned potential PET-MAD, with D3's dispersion, relaxed 32 placings, and has a work of separation of 1.40 J/m² for this one, against its own bare slabs", "PbSb₂O₆ ends, before relaxing and in one cell of its face, in SbO, O at 0.5 Å, PbO₂ at 1.0 Å, SbO at 1.6 Å", "SrBi₂Ta₂O₉ ends, before relaxing and in one cell of its face, in O₂, Bi₂ at 1.3 Å, O₂ at 2.3 Å (the cut goes through a plane of O₄, and leaves it partly filled, with O₂)"], "other_endings": [], "bonding": "shortest distance across 2.03 Å (O–Sb, the film's atom first); contacts within 1.17 times their covalent radii and 0.7 Å of both atoms' shortest: O–Sb 3.5 per nm² at 2.03–2.08 Å, Bi–O 3.5 per nm² at 2.17–2.23 Å", "structure": {"cell_A": [[5.313, 0.0, 0.0], [0.0, 10.645, 0.0], [0.0, 0.0, 60.48]], "symbols": "O Sb O O Pb O O Sb O O Sb O O Pb O O Sb O O Sb O O Pb O O Sb O O Sb O O Pb O O Sb O O Sb O O Pb O O Sb O O Sb O O Pb O O Sb O O Sb O O Pb O O Sb O O Sb O O Pb O O Sb O O O Bi Bi O O Ta Ta O O O O Sr Sr O O O O O O Ta Ta O O Bi Bi O O O O Bi Bi O O Ta Ta O O O O Sr Sr O O O O Ta Ta O O O O Bi Bi O O O O Bi Bi O O Ta Ta O O O O Sr Sr O O O O O O Ta Ta O O Bi Bi O O O O Bi Bi O O Ta Ta O O O O Sr Sr O O O O Ta Ta O O O O Bi Bi O O", "substrate_atoms": 72, "positions_from_the_learned_potential_A": [[3.21, 9.74, 7.77], [2.95, 7.93, 8.44], [2.01, 6.44, 7.84], [1.05, 0.9, 8.57], [2.6, 4.23, 8.9], [4.58, 7.27, 9.05], [3.68, 1.87, 9.14], [2.65, 0.14, 9.4], [2.05, 8.88, 9.89], [0.67, 3.4, 10.04], [0.03, 1.46, 10.16], [4.32, 10.42, 10.46], [3.61, 4.77, 10.97], [5.3, 8.17, 11.06], [1.68, 0.77, 11.06], [1.01, 5.77, 11.53], [5.31, 4.08, 11.83], [4.68, 2.21, 11.91], [3.29, 7.26, 12.43], [2.64, 5.4, 12.63], [1.64, 3.7, 12.9], [1.01, 8.79, 13.31], [2.66, 1.4, 13.39], [4.31, 4.66, 13.47], [3.66, 9.75, 13.87], [2.66, 8.05, 14.16], [2.02, 6.17, 14.34], [0.64, 0.61, 14.74], [0.0, 9.37, 14.93], [4.31, 7.68, 15.22], [3.66, 2.12, 15.62], [0.0, 5.38, 15.7], [1.65, 8.63, 15.78], [1.01, 3.08, 16.18], [5.31, 1.38, 16.47], [4.67, 10.14, 16.66], [3.3, 4.59, 17.06], [2.66, 2.71, 17.24], [1.65, 1.01, 17.53], [1.01, 6.1, 17.93], [2.66, 9.36, 18.01], [4.31, 1.97, 18.09], [3.66, 7.06, 18.49], [2.66, 5.36, 18.78], [2.02, 3.48, 18.97], [0.64, 8.57, 19.37], [0.0, 6.69, 19.55], [4.31, 4.99, 19.85], [3.66, 10.08, 20.25], [0.0, 2.69, 20.33], [1.65, 5.95, 20.4], [1.01, 0.39, 20.8], [5.31, 9.33, 21.09], [4.66, 7.46, 21.29], [3.29, 1.9, 21.71], [2.65, 0.01, 21.87], [1.64, 8.97, 22.2], [1.08, 3.42, 22.78], [2.76, 6.68, 22.81], [4.31, 9.96, 22.7], [3.76, 4.31, 23.26], [2.74, 2.62, 23.47], [2.04, 0.75, 23.64], [0.82, 5.78, 24.34], [0.06, 3.93, 24.4], [4.38, 2.18, 24.54], [3.86, 7.59, 24.65], [5.26, 10.47, 24.92], [1.76, 3.06, 25.22], [0.77, 8.33, 26.28], [5.07, 6.69, 25.77], [4.5, 4.67, 26.0], [3.81, 3.42, 52.71], [1.15, 9.61, 52.71], [0.16, 2.86, 51.65], [2.81, 10.16, 51.64], [2.43, 3.13, 50.29], [5.09, 9.87, 50.29], [2.41, 2.54, 48.51], [5.06, 10.47, 48.5], [0.76, 1.46, 48.58], [3.42, 0.9, 48.58], [3.87, 3.66, 48.0], [1.22, 9.34, 48.01], [2.51, 10.48, 46.31], [5.16, 2.53, 46.31], [5.04, 0.05, 46.32], [2.39, 2.31, 46.32], [1.26, 9.37, 44.5], [3.92, 3.63, 44.5], [3.43, 0.89, 44.13], [0.77, 1.46, 44.13], [5.07, 10.49, 44.1], [2.41, 2.52, 44.1], [5.07, 10.2, 42.24], [2.42, 2.8, 42.24], [2.57, 10.38, 41.22], [5.23, 2.62, 41.22], [3.86, 1.16, 39.93], [1.2, 1.2, 39.93], [1.2, 9.19, 39.92], [3.86, 3.82, 39.92], [5.23, 10.61, 38.63], [2.58, 2.39, 38.62], [2.42, 0.14, 37.61], [5.07, 2.22, 37.61], [2.41, 10.5, 35.75], [5.07, 2.5, 35.75], [0.77, 9.45, 35.72], [3.42, 3.55, 35.73], [3.92, 0.97, 35.35], [1.27, 1.39, 35.35], [2.51, 2.49, 33.54], [5.16, 10.51, 33.54], [5.04, 2.71, 33.54], [2.39, 10.29, 33.54], [1.24, 1.39, 31.72], [3.91, 0.97, 31.77], [5.04, 2.5, 31.31], [2.41, 10.52, 31.26], [3.4, 3.56, 31.36], [0.75, 9.46, 31.28], [4.97, 2.12, 29.45], [2.56, 0.22, 29.47], [2.4, 2.24, 27.2], [4.85, 0.19, 28.5], [0.79, 1.04, 27.0], [3.56, 0.54, 26.86], [3.81, 8.74, 52.71], [1.15, 4.29, 52.71], [0.16, 8.18, 51.65], [2.81, 4.84, 51.64], [2.43, 8.46, 50.29], [5.09, 4.55, 50.29], [2.41, 7.86, 48.51], [5.06, 5.14, 48.5], [0.76, 6.78, 48.58], [3.42, 6.22, 48.58], [3.87, 8.98, 48.0], [1.22, 4.02, 48.01], [2.51, 5.15, 46.31], [5.16, 7.85, 46.31], [5.04, 5.37, 46.32], [2.39, 7.63, 46.32], [1.26, 4.05, 44.5], [3.92, 8.95, 44.5], [3.43, 6.22, 44.13], [0.77, 6.79, 44.13], [5.07, 5.16, 44.1], [2.41, 7.84, 44.1], [5.07, 4.88, 42.24], [2.42, 8.13, 42.24], [2.57, 5.06, 41.22], [5.23, 7.94, 41.22], [3.86, 6.48, 39.93], [1.2, 6.52, 39.93], [1.2, 3.86, 39.92], [3.86, 9.14, 39.92], [5.23, 5.29, 38.63], [2.58, 7.72, 38.62], [2.42, 5.46, 37.61], [5.07, 7.54, 37.61], [2.41, 5.18, 35.75], [5.07, 7.83, 35.75], [0.77, 4.13, 35.72], [3.42, 8.87, 35.73], [3.92, 6.29, 35.35], [1.27, 6.71, 35.35], [2.51, 7.81, 33.54], [5.16, 5.19, 33.54], [5.04, 8.03, 33.54], [2.39, 4.97, 33.54], [1.24, 6.69, 31.85], [3.91, 6.29, 31.79], [5.06, 7.83, 31.4], [2.38, 5.19, 31.36], [3.41, 8.86, 31.33], [0.71, 4.15, 31.27], [5.23, 7.29, 29.57], [2.53, 5.66, 29.54], [1.93, 7.71, 28.03], [4.67, 5.37, 28.67], [0.99, 5.98, 27.28], [3.78, 6.79, 27.34]], "relaxed_positions_A": [[3.21, 9.74, 7.77], [2.95, 7.93, 8.44], [2.01, 6.44, 7.84], [1.05, 0.9, 8.57], [2.6, 4.23, 8.9], [4.58, 7.27, 9.05], [3.68, 1.87, 9.14], [2.65, 0.14, 9.4], [2.05, 8.88, 9.89], [0.67, 3.4, 10.04], [0.03, 1.46, 10.16], [4.32, 10.42, 10.46], [3.61, 4.77, 10.97], [5.3, 8.17, 11.06], [1.68, 0.77, 11.06], [1.01, 5.77, 11.53], [5.31, 4.08, 11.83], [4.68, 2.21, 11.91], [3.29, 7.26, 12.43], [2.64, 5.4, 12.63], [1.64, 3.7, 12.9], [1.01, 8.79, 13.31], [2.66, 1.4, 13.39], [4.31, 4.66, 13.47], [3.66, 9.75, 13.87], [2.66, 8.05, 14.16], [2.02, 6.17, 14.34], [0.64, 0.61, 14.74], [0.0, 9.37, 14.93], [4.31, 7.68, 15.22], [3.66, 2.12, 15.62], [0.0, 5.38, 15.7], [1.65, 8.63, 15.78], [1.01, 3.08, 16.18], [5.31, 1.38, 16.47], [4.67, 10.14, 16.66], [3.3, 4.59, 17.06], [2.66, 2.71, 17.24], [1.65, 1.01, 17.53], [1.01, 6.1, 17.93], [2.66, 9.36, 18.01], [4.31, 1.97, 18.09], [3.66, 7.06, 18.49], [2.66, 5.36, 18.78], [2.02, 3.48, 18.97], [0.64, 8.57, 19.37], [0.0, 6.69, 19.55], [4.31, 4.99, 19.85], [3.66, 10.08, 20.25], [0.0, 2.69, 20.33], [1.65, 5.95, 20.4], [1.01, 0.39, 20.8], [5.31, 9.33, 21.09], [4.66, 7.46, 21.28], [3.29, 1.9, 21.68], [2.65, 0.01, 21.86], [1.63, 8.98, 22.19], [1.09, 3.42, 22.73], [2.75, 6.68, 22.78], [4.31, 9.96, 22.69], [3.77, 4.32, 23.21], [2.75, 2.64, 23.43], [2.04, 0.77, 23.61], [0.83, 5.78, 24.29], [0.06, 3.94, 24.34], [4.39, 2.19, 24.48], [3.89, 7.57, 24.58], [5.28, 10.5, 24.9], [1.77, 3.07, 25.17], [0.79, 8.32, 26.22], [5.08, 6.68, 25.72], [4.52, 4.67, 25.95], [3.79, 3.43, 52.68], [1.14, 9.63, 52.68], [0.15, 2.87, 51.62], [2.8, 10.18, 51.61], [2.42, 3.15, 50.25], [5.08, 9.89, 50.25], [2.4, 2.55, 48.47], [5.05, 10.48, 48.47], [0.75, 1.47, 48.54], [3.41, 0.92, 48.54], [3.86, 3.68, 47.97], [1.2, 9.36, 47.97], [2.49, 10.49, 46.28], [5.15, 2.54, 46.27], [5.03, 0.07, 46.28], [2.38, 2.33, 46.28], [1.25, 9.39, 44.47], [3.91, 3.65, 44.46], [3.42, 0.91, 44.09], [0.76, 1.48, 44.09], [5.06, 10.5, 44.06], [2.4, 2.54, 44.06], [5.06, 10.22, 42.2], [2.41, 2.82, 42.2], [2.56, 10.4, 41.18], [5.22, 2.64, 41.18], [3.85, 1.18, 39.89], [1.19, 1.22, 39.89], [1.19, 9.2, 39.88], [3.85, 3.84, 39.88], [5.22, 10.63, 38.59], [2.56, 2.41, 38.59], [2.41, 0.16, 37.58], [5.06, 2.24, 37.58], [2.4, 10.52, 35.71], [5.06, 2.52, 35.71], [0.76, 9.47, 35.68], [3.41, 3.57, 35.69], [3.91, 0.98, 35.31], [1.26, 1.41, 35.32], [2.49, 2.51, 33.5], [5.15, 10.53, 33.5], [5.03, 2.73, 33.5], [2.38, 10.31, 33.5], [1.25, 1.43, 31.67], [3.91, 0.98, 31.73], [5.03, 2.51, 31.27], [2.4, 10.54, 31.22], [3.38, 3.58, 31.33], [0.73, 9.49, 31.25], [4.95, 2.13, 29.41], [2.56, 0.24, 29.42], [2.38, 2.26, 27.16], [4.82, 0.21, 28.45], [0.77, 1.07, 26.95], [3.54, 0.56, 26.81], [3.79, 8.76, 52.68], [1.14, 4.31, 52.68], [0.15, 8.2, 51.62], [2.8, 4.86, 51.61], [2.42, 8.47, 50.25], [5.08, 4.57, 50.25], [2.4, 7.88, 48.47], [5.05, 5.16, 48.47], [0.75, 6.8, 48.54], [3.41, 6.24, 48.54], [3.86, 9.0, 47.97], [1.2, 4.03, 47.97], [2.49, 5.17, 46.28], [5.15, 7.87, 46.27], [5.03, 5.39, 46.28], [2.38, 7.65, 46.28], [1.25, 4.07, 44.47], [3.91, 8.97, 44.46], [3.42, 6.23, 44.09], [0.76, 6.8, 44.09], [5.06, 5.18, 44.06], [2.4, 7.86, 44.06], [5.06, 4.9, 42.2], [2.41, 8.14, 42.2], [2.56, 5.08, 41.18], [5.22, 7.96, 41.18], [3.85, 6.5, 39.89], [1.19, 6.54, 39.89], [1.19, 3.88, 39.88], [3.85, 9.16, 39.88], [5.22, 5.3, 38.59], [2.56, 7.74, 38.59], [2.41, 5.48, 37.58], [5.06, 7.56, 37.58], [2.4, 5.2, 35.71], [5.06, 7.84, 35.71], [0.76, 4.15, 35.68], [3.41, 8.89, 35.69], [3.91, 6.31, 35.31], [1.26, 6.73, 35.32], [2.49, 7.83, 33.5], [5.15, 5.21, 33.5], [5.03, 8.05, 33.5], [2.38, 4.99, 33.5], [1.24, 6.72, 31.8], [3.91, 6.31, 31.75], [5.05, 7.85, 31.36], [2.37, 5.21, 31.32], [3.4, 8.88, 31.3], [0.69, 4.18, 31.22], [5.22, 7.3, 29.52], [2.53, 5.67, 29.5], [1.93, 7.72, 27.97], [4.66, 5.39, 28.63], [0.99, 5.99, 27.25], [3.78, 6.79, 27.28]], "largest_force_eV_per_A": 0.025}, "notes_on_the_results": {"warnings": ["The slab of SrBi₂Ta₂O₉ carries a field, by which its levels are put 0.16 eV lower at the interface than in its middle. The values are less sure for that.", "In the slab of SrBi₂Ta₂O₉, the elements' potentials have shifted from the bulk's by amounts that differ by 0.65 eV, and their mean places its edges.", "SrBi₂Ta₂O₉'s bare levels, and so the dipole, are those of its partly filled plane, and may be far from a real surface's. So may the line-up, where the crystals hardly bond.", "The joined cell has rearranged, moving an atom of Bi in SrBi₂Ta₂O₉ by 1.3 Å, and another search could end elsewhere.", "Alone, the slab of SrBi₂Ta₂O₉ has rearranged, moving an atom of Bi by 2.8 Å. Its bare levels are that slab's, and the work is measured against it.", "In the joined cell, through much of the slab of SrBi₂Ta₂O₉, some distances between neighbours have changed by about 0.4 Å beyond any strain, so it may no longer have the structure that is named.", "The joined cell is the search's own, and wasn't started again from the lower bare film, so it may not be the lowest. A lower one would have a higher work, and could have another line-up and dipole.", "The comparison with measurements had each search's own bare slabs and joined cell, so it doesn't test a work that is found this way.", "The comparison with measurements had no search of the whole zone, and took every spin–orbit shift from r²SCAN, so it doesn't test how the edges of PbSb₂O₆ and SrBi₂Ta₂O₉ are found here."]}, "run_times": ["structure search with the learned potential PET-MAD and D3 (184 atoms): 570 s on 16 vCPUs (AMD EPYC).", "r²SCAN+rVV10 potentials and edges of a bulk crystal in our DFT code, 2 runs (9 to 28 atoms): 5 to 16 s each on 16 vCPUs (AMD EPYC).", "HSE06 band edges of a bulk crystal in our DFT code (9 atoms): 10 s on 16 vCPUs (AMD EPYC).", "HSE06 band edges of a bulk crystal in our DFT code (28 atoms): 33 s on 60 vCPUs (AMD EPYC).", "r²SCAN+rVV10 relaxation of a slab in our DFT code, 3 runs (72 to 184 atoms): 55 to 906 s each on 16 vCPUs (AMD EPYC, Intel Xeon).", "r²SCAN+rVV10 single point of a slab in our DFT code, 3 runs (72 to 184 atoms): 26 to 166 s each on 16 vCPUs (AMD EPYC).", "r²SCAN+rVV10 relaxation of the film that starts from the table's slab in our DFT code (112 atoms): 410 s on 16 vCPUs (Intel Xeon).", "r²SCAN+rVV10 single point of the film that starts from the table's slab in our DFT code (112 atoms): 192 s on 16 vCPUs (Intel Xeon).", "HSE06 band edges of PbSb₂O₆, at listed points and over the zone, in our DFT code (9 atoms): 12 s on 16 vCPUs (AMD EPYC).", "HSE06 band edges of PbSb₂O₆ over the zone, without and with spin–orbit coupling, each started from r²SCAN, in our DFT code (9 atoms): 55 s on 16 vCPUs (Intel Xeon).", "HSE06 band edges of SrBi₂Ta₂O₉, at listed points and over the zone, in our DFT code (28 atoms): 77 s on 16 vCPUs (AMD EPYC).", "HSE06 band edges of SrBi₂Ta₂O₉ over the zone, without and with spin–orbit coupling, each started from r²SCAN, in our DFT code (28 atoms): 733 s on 16 vCPUs (Intel Xeon)."]}